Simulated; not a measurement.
{"property": "nucleation of a metal on a surface: a small cluster, flat against heaped", "metal": "Ir", "atoms": 4, "substrate": "W(110)", "series": ["Ir clusters on W(110), by the number of atoms", "Clusters of 4 atoms on W(110), by the metal", "Clusters of 4 Ir atoms, by the substrate"], "slab": "The slab was cut from the bulk crystal, and its lowest 48 atoms are held. Its cell has 96 atoms.", "method": "Plane-wave PAW DFT, with a dipole correction, a 3×3 k-mesh and 0.15 eV of Gaussian smearing, from which the energies are extrapolated to none. r²SCAN+rVV10 (cutoff 570 eV) chose the structures. RPBE (420 eV) and PBEsol (420 eV) relaxed those again wherever they give a value, with no wider search. Each of these has its own lattice constant. In the DFT code each final energy had a search for lower electronic states with collinear spins, which doesn't try every magnetic order. There is no spin–orbit, zero-point or thermal term, and no vibrations were calculated. The free atom is in each method's lowest state, which needn't be the real atom's.", "search": "The learned potentials PET-MAD-S v1.6.0 and PET-OMat-S v1.0.0 (with D3) relaxed 236 random, grown and altered starts, and any that split or came within 4.3 Å of its periodic image was dropped. r²SCAN+rVV10 at 450 eV on a 2×2 k-mesh shifted off Γ began to relax 8 of their low structures, and went on with 3, of which 2 had the full settings. A potential also chose some of the relaxations' steps, but every structure here ends on DFT's own forces (at most 0.06 eV/Å, or 0.08 in the other relaxed methods).", "definitions": "A cluster is heaped if an atom sits on top of others, or stands over 1.2 Å above one and clearly further from the slab, so an upright one counts. Any other is called flat, and can be tilted, puckered or even three-dimensional. Either may be a saddle. One under which a bond of the slab has parted counts apart, as reacted. Reactions, alloying and defects weren't searched for. But for their difference, the energies are of the lower of flat and heaped, and a positive binding is a gain.", "known_errors": "This method missed our own marks against measurements. In r²SCAN+rVV10, dimers' binding on metals had a median error of 47% (0.09 eV; always guessing the measured median gives 34%), too strong in 6 of 14, with the right sign in 10 of 11 changes over 0.1 eV. Lone atoms' binding, nearly all on metals, had a median error of 26% (0.53 eV; always guessing the measured median gives 15%), too strong in 21 of 26, with the right sign in 48 of 62 changes over 0.1 eV. Whether the flat cluster of six is the lower gave the observed wetting in 50 of 59 pairs, and wrongly said 'wets' in 9 and 'does not wet' in 0, while guessing that metals alone are wetted gets 50. No nitride, silica or passivated face was among these. A search of twice the effort from another seed, on 25 random pairs of this sort, ended over 0.1 eV lower for 8 of 129 structures and as much higher for 1 (by at most 1.2 eV, or 11% of that one's binding against free atoms). It found 6 forms that the first hadn't, and missed 3. With a denser mesh (and a metal one layer thicker) or a wider sheet, the binding per atom of 12 clusters of four against free atoms moved by at most 0.09 eV (2%). Heaped less flat moved by at most 0.11 eV (10% of its mean size), but for one case whose new search missed the lowest heap, by 2.0 eV.", "energies_eV": {"heaped less flat, for the whole cluster (positive if flat is lower)": {"r²SCAN+rVV10": 3.12, "RPBE": 2.81, "PBEsol": 2.93}, "binding per atom, against lone adatoms": {"r²SCAN+rVV10": 0.19, "RPBE": 0.12, "PBEsol": 0.23}, "binding of the last atom, against a lone adatom": {"r²SCAN+rVV10": 0.42, "RPBE": 0.3, "PBEsol": 0.45}, "energy per atom over the bulk metal": {"r²SCAN+rVV10": -0.38, "RPBE": -0.58, "PBEsol": -0.28}, "binding per atom, against free atoms": {"r²SCAN+rVV10": 7.95, "RPBE": 7.11, "PBEsol": 8.65}, "binding against two clusters, of 2 and 2 atoms": {"r²SCAN+rVV10": 0.75, "RPBE": 0.59, "PBEsol": 0.77}}, "agreement_on_the_sign": {"heaped less flat, for the whole cluster (positive if flat is lower)": "all 3 methods agree", "binding per atom, against lone adatoms": "all 3 methods agree"}, "structures_in_r²SCAN+rVV10": {"surface_cell_ang": [[10.95, -7.74], [7.3, 10.33]], "flat": {"shape": "a line", "raised_atoms": 0, "distances_between_neighbours_ang": [2.74, 2.77, 2.77], "each_atom's_nearest_in_the_slab_ang": ["W 2.45, W 2.49, W 2.77", "W 2.47, W 2.49, W 2.80, W 2.83", "W 2.47, W 2.50, W 2.81, W 2.82", "W 2.45, W 2.49, W 2.78"], "heights_over_the_clean_slab's_highest_atom_but_H_ang": [1.85, 1.86, 1.86, 1.85], "largest_move_of_a_slab_atom_but_H_ang": 0.18, "bader_charge_e": -3.18, "atoms'_Hirshfeld_moments_muB": [0.0, 0.0, 0.0, 0.0], "moment_of_the_cell_muB": 0.0, "work_function_eV": 4.62, "binding_within_the_cluster_lifted_off_and_frozen_eV": 7.19, "binding_of_that_frozen_cluster_to_the_slab_eV": 24.63, "distance_to_its_periodic_image_ang": 8.3, "atoms_from_its_middle_ang": ["Ir 4.14 0.04 0.00", "Ir 1.37 -0.02 0.01", "Ir -1.37 0.02 0.01", "Ir -4.14 -0.04 -0.01"], "nearest_slab_atoms_ang": ["W 5.10 1.38 -1.81", "W -5.12 -1.37 -1.81", "W -0.33 1.38 -1.77", "W 0.31 -1.37 -1.77", "W -3.09 1.37 -1.77", "W 3.07 -1.36 -1.77", "W 2.39 1.38 -1.79", "W -2.41 -1.37 -1.79", "W 5.84 -1.28 -1.76", "W -5.85 1.28 -1.76"]}, "heaped": {"shape": "three-dimensional", "raised_atoms": 1, "distances_between_neighbours_ang": [2.5, 2.5, 2.55, 2.65, 2.65], "each_atom's_nearest_in_the_slab_ang": ["W 2.43, W 2.57", "W 3.46", "W 2.43, W 2.56, W 2.61", "W 2.43, W 2.56, W 2.61"], "heights_over_the_clean_slab's_highest_atom_but_H_ang": [1.86, 3.53, 1.88, 1.88], "largest_move_of_a_slab_atom_but_H_ang": 0.16, "bader_charge_e": -2.3, "atoms'_Hirshfeld_moments_muB": [0.0, 0.0, 0.0, 0.0], "moment_of_the_cell_muB": 0.0, "work_function_eV": 4.86, "binding_within_the_cluster_lifted_off_and_frozen_eV": 11.48, "binding_of_that_frozen_cluster_to_the_slab_eV": 17.21, "distance_to_its_periodic_image_ang": 9.7, "atoms_from_its_middle_ang": ["Ir -0.82 -1.16 -0.43", "Ir 0.30 0.42 1.24", "Ir 1.80 -0.71 -0.40", "Ir -1.27 1.45 -0.41"], "nearest_slab_atoms_ang": ["W 2.99 0.33 -2.24", "W -0.68 2.93 -2.24", "W -1.73 -2.45 -2.27", "W -2.59 0.19 -2.19", "W 1.04 -2.38 -2.19", "W 0.24 0.34 -2.22", "W 3.77 -2.29 -2.20", "W -3.42 2.79 -2.20"]}}, "lone_adatom": {"binding_against_the_free_atom_eV": {"r²SCAN+rVV10": 7.76, "RPBE": 7.0, "PBEsol": 8.42}, "in_r²SCAN+rVV10": {"each_atom's_nearest_in_the_slab_ang": ["W 2.44, W 2.44"], "heights_over_the_clean_slab's_highest_atom_but_H_ang": [1.82], "largest_move_of_a_slab_atom_but_H_ang": 0.09, "bader_charge_e": -0.89, "atoms'_Hirshfeld_moments_muB": [0.0], "moment_of_the_cell_muB": 0.0, "work_function_eV": 4.79}}, "free_atom's_unpaired_electrons": {"r²SCAN+rVV10": 3.0, "RPBE": 3.0, "PBEsol": 3.0}, "bulk_metal_cohesive_energy_eV": {"r²SCAN+rVV10": 7.58, "RPBE": 6.53, "PBEsol": 8.38}, "clean_slab_in_r²SCAN+rVV10": {"work_function_eV": 4.98}, "other_runs": "Those of the lone adatom, the clean slab and the other references are in this pair's record of two atoms, and each smaller cluster's in its own.", "run_times": ["search for a cluster's structures on the learned potential PET-MAD-S v1.6.0 (100 atoms): 885 s on 8 vCPUs (AMD EPYC).", "search for a cluster's structures on the learned potential PET-OMat-S v1.0.0 (100 atoms): 361 s on 8 vCPUs (Intel Xeon).", "r²SCAN+rVV10 points of a first look at a cluster (first steps chosen on PET-MAD-S v1.6.0, corrected to them), in the DFT code, 7 runs (100 atoms): 257 to 941 s each on 16 vCPUs (AMD EPYC, Intel Xeon).", "r²SCAN+rVV10 points of a first look at a cluster (first steps chosen on PET-OMat-S v1.0.0, corrected to them), in the DFT code (100 atoms): 542 s on 16 vCPUs (Intel Xeon).", "r²SCAN+rVV10 points that relax a cluster (first steps chosen on PET-OMat-S v1.0.0, corrected to them), in the DFT code (100 atoms): 579 s on 8 vCPUs (Intel Xeon).", "r²SCAN+rVV10 points that relax a cluster (first steps chosen on PET-MAD-S v1.6.0, corrected to them), in the DFT code (100 atoms): 774 s on 8 vCPUs (Intel Xeon).", "r²SCAN+rVV10 points that relax a cluster, with the search for lower states (first steps chosen on PET-OMat-S v1.0.0, corrected to them), in the DFT code (100 atoms): 1,477 s on 32 vCPUs (Intel Xeon).", "r²SCAN+rVV10 points that relax a cluster, with the search for lower states (first steps chosen on PET-MAD-S v1.6.0, corrected to them), in the DFT code (100 atoms): 1,093 s on 32 vCPUs (AMD EPYC).", "RPBE points that relax a cluster, with the search for lower states (first steps chosen on PET-OMat-S v1.0.0, corrected to them), in the DFT code (100 atoms): 333 s on 32 vCPUs (AMD EPYC).", "PBEsol points that relax a cluster, with the search for lower states (first steps chosen on PET-OMat-S v1.0.0, corrected to them), in the DFT code (100 atoms): 146 s on 32 vCPUs (AMD EPYC).", "r²SCAN+rVV10 single points of a cluster lifted off its slab, with the search for lower states, in the DFT code, 2 runs (4 atoms): 561 to 2,249 s each on 8 vCPUs (AMD EPYC, Intel Xeon).", "RPBE points that relax a cluster, with the search for lower states (first steps chosen on PET-MAD-S v1.6.0, corrected to them), in the DFT code (100 atoms): 440 s on 32 vCPUs (AMD EPYC).", "PBEsol points that relax a cluster, with the search for lower states (first steps chosen on PET-MAD-S v1.6.0, corrected to them), in the DFT code (100 atoms): 285 s on 32 vCPUs (AMD EPYC)."]}